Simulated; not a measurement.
{"step": "cyclo[CH(O)CHCHCHCHCH]* + O* → cyclo[CCHCH(O)CHCHCH]* + OH*", "face": "Ir(111)", "method": "r²SCAN+rVV10 single points in two plane-wave PAW programs, our DFT code and VASP 6.6.1 (at 600 eV, mostly on its GW or hard potentials, with real-space projectors and from a rough start in RPBE), on a saddle and the minima on its two sides, as rev-vdW-DF2 made them from a learned potential's path. They share the slab of 96 atoms, the k-mesh and the smearing. Both values are without spin, so that they can be compared. rev-vdW-DF2 found no moment at the saddle, though r²SCAN may have a lower, magnetic state. The minima needn't be the lowest states of the reactants and products, and a star marks what is adsorbed. This tests the programs, and says nothing of the functional's own error.", "bonded": {"before": "O to 1 Ir; C to 1 Ir (×5); O to 3 Ir", "top": "O to 1 Ir; C to 1 Ir (×4); C to 2 Ir; O to 2 Ir", "after": "O to 1 Ir; C to 1 Ir (×4); C to 2 Ir; O to 2 Ir"}, "top_above_the_minimum_before_it_eV": {"our DFT code": 1.747, "VASP": 1.741, "difference": "0.006 eV, 0.3% of their mean size"}, "top_above_the_minimum_after_it_eV": {"our DFT code": 0.885, "VASP": 0.882, "difference": "0.003 eV, 0.3% of their mean size"}, "run_times": ["r²SCAN+rVV10 single point on a slab in our DFT code, with a search for lower electronic states, 3 runs (110 atoms): 389 to 403 s each on 16 vCPUs (AMD EPYC)."]}